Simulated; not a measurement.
{"reaction": "MoO2(acac)2 + SiH(NH2)3 → MoH(O)2(acac) + Si(NH2)3(OC(CH3)(CHC(O)(CH3)))", "site": "SiH(NH2)3 stands for a hydride on nitride. The surface is silicon nitride.", "what": "Exchange. It breaks Mo–O and Si–H, and makes Mo–H and Si–O.", "abbreviations": {"acac": "acetylacetonate, C5H7O2"}, "about": "In area-selective deposition, unwanted growth often starts at a few sites or flaws of the surface that should stay bare. This is one first reaction at such a site, of a precursor, a fragment of one, an inhibitor, a co-reactant or a by-product. The second reactant is a small molecule that stands for one site of a surface, and its other groups only cap the bonds that would go on into the solid. It's free in the gas, so it lacks the solid's stiffness, crowding and neighbouring sites, and a cap that bends round and binds can set a value or a trend. Each molecule is taken as a monomer, though some dimerise, as many of Al's do. The entropies and rates are those of two free molecules, so they don't give a chance of sticking to a surface. The reaction was listed by rule, so the same pair may react faster in another way, and its molecules may never have been made. A complex may be held by a cap, and needn't be the lowest. Formulas show which atoms were joined at the start, and no multiple bonds.", "method": {"program": "PySCF 2.15.1, in Gaussian basis sets with density fitting. Elements beyond Kr have scalar-relativistic core potentials, and lighter ones no relativity.", "search": "The learned potential OrbMol-v2 searched each molecule's shapes, conformers and spins. It sought the path from random guesses with the bonds half made, and by drawing the free molecules together, and followed each saddle down on both sides. Isomers of one complex are taken to interconvert freely.", "structures": "The lowest few forms of each molecule and the lowest path's saddles were relaxed in ωB97X-D3(BJ), in def2-TZVP with def2-SVP on C and H. So were that path's intermediates, and the reactants' complex and the deepest one where the potential binds them by over 34 kJ/mol, in one whole spin. That functional also gave the harmonic vibrations (by finite differences), the dipoles, the Mayer bond orders and the Hirshfeld charges, whose free atoms are spherical, spin-restricted Hartree–Fock ones. A structure that is marked as repeated is ωB97X-V's instead, as are its vibrations.", "energies": "Single points on those structures in def2-TZVPD, with no counterpoise correction. ωB97M-V is the main method, and each molecule has the spin that is lowest in it. Open shells are unrestricted, and so is a singlet saddle, pair's complex or molecule with a partly filled d shell, where ωB97X-D3(BJ) finds that lower. Those states were tested for stability only in that functional, from which the others start. The d⁰ molecules of Cr, Ru and Os were tested too, unless a doubt says otherwise, but are taken as open shells only where all four functionals prefer that by 8 kJ/mol or more, since exact exchange favours it. Other singlet molecules are restricted and untested. r²SCAN has no exact exchange, and usually puts barriers too low. Spin–orbit coupling is left out, but for the levels of free O, OH and halogen atoms, which are from separate first-order PBE0 runs in our DFT code.", "thermal_terms": "Ideal gases at 1 bar, of rigid rotors with unscaled harmonic vibrations, each in one conformer. The entropy of modes under about 100 cm⁻¹ is damped by Grimme's formula. All the methods share these terms.", "rates": "Transition-state theory from the free reactants over each saddle, with Eckart's tunnelling. That is in series with their meeting, as hard spheres 5 Å across, and with the products' parting, by detailed balance with such a meeting (or for a single product, with its falling apart at kT/h). They're forward rates, in the limit of high pressure, with any complex in a steady state. An error of 10 kJ/mol changes one eightfold at 300 °C. The shared entropies' error can be tenfold too, and isn't in the spread."}, "known_errors": ["Against measurements on small molecules, ωB97M-V missed three of our five marks. Its reaction enthalpies are off by 7 kJ/mol on average (8%) in 27 cases with no transition metal, which passed, and by 20 (24%) in 14 with one, which missed. Its 16 rates of abstraction are off threefold on average, which passed. Its 12 other rates are off twentyfold, and their changes between like cases by 106%, which missed. The worst are its only two of transition metals: Ti(NMe2)4 with NH3 is ten million times too slow, for no known reason, and Fe(CO)4 with H2, which changes spin, 20,000 times too fast. Its 20 activation energies are off by 7 kJ/mol (42%), which missed. In that order CCSD(T), which lacks that Ti case, is off by 6%, 16%, elevenfold, eightfold and 21%. Four more cases have no calculated rate. Nearly all the rates are of silanes and germanes, and none is of Mo, W, Ru, Rh or Ir, nor of an exchange between centres, a silylation, an addition to an oxo or a transfer of O.", "In 47 random cases with a rate, most of them small, a separate search from other random starts gave one over ten times higher in 1 (2%), by 300,000 times, and over ten times lower in 2.", "DFT refines only the potential's lowest saddle for a stage, unless that fails. ", "No site's model was checked against a measurement on a surface. So a small difference between two sites may be chance."], "molecules": {"MoO2(acac)2": {"spin": "singlet", "reacting_bonds": ["Mo–O 2.00 Å, order 0.58; summed over that group's 2 donor atoms, 0.95"], "charges_e": ["Mo +0.93"], "dipole_D": 7.13, "symmetry_number": 2}, "SiH(NH2)3": {"spin": "singlet", "reacting_bonds": ["Si–H 1.49 Å, order 0.95"], "charges_e": ["Si +0.42"], "dipole_D": 1.11, "symmetry_number": 1}, "MoH(O)2(acac)": {"spin": "singlet", "reacting_bonds": ["Mo–H 1.70 Å, order 0.92"], "charges_e": ["Mo +0.86"], "dipole_D": 7.34, "symmetry_number": 1}, "Si(NH2)3(OC(CH3)(CHC(O)(CH3)))": {"spin": "singlet", "reacting_bonds": ["Si–O 1.68 Å, order 0.98; summed over that group's 2 donor atoms, 1.04"], "charges_e": ["Si +0.49"], "dipole_D": 2.13, "symmetry_number": 1}}, "reaction_enthalpy_at_298_K_kJ_mol": {"ωB97M-V": 35.6, "PW6B95-D3(BJ)": 42.9, "PBE0-D3(BJ)": 43.2, "r²SCAN-D4": 58.3, "range": "22.7 kJ/mol, 50% of their mean size", "signs": "agree"}, "of_which_zero_point_kJ_mol": -0.4, "reaction_entropy_at_298_K_J_mol_K": 26.7, "ωB97M-V_reaction_free_energy_at_1_bar_kJ_mol": {"100 °C": 25.8, "200 °C": 23.4, "300 °C": 21.1, "400 °C": 18.8}, "paths": [{"whole_spin": "singlet", "tries": 248, "path": "The lowest found. A lower one may exist.", "stages": [{"repeated": "So it was repeated in ωB97X-V, which gave any structure and vibrations here. ", "saddle_between": "the reactants' complex and the products' complex, by descents on the potential, whose saddle is like this one", "imaginary_mode_cm-1": "148i", "enthalpy_over_the_free_reactants_at_298_K_kJ_mol": {"ωB97M-V": 101.0, "PW6B95-D3(BJ)": 100.3, "PBE0-D3(BJ)": 101.9, "r²SCAN-D4": 110.9, "range": "10.6 kJ/mol, 10% of their mean size", "signs": "agree"}, "of_which_zero_point_kJ_mol": 1.3, "entropy_at_298_K_J_mol_K": -196.9, "parting": ["Mo–O 2.23 Å, order 0.30", "Si–H 1.71 Å, order 0.36"], "forming": ["Mo–H 1.79 Å, order 0.57", "Si–O 2.14 Å, order 0.33"], "other_bonds_between_the_two": ["Mo–Si 3.12 Å, order 0.21"], "charge_on_the_first_reactants_atoms_e": -0.08, "structure_Å": "Mo 0.00 0.00 0.00; C -0.80 0.66 4.16; H -1.34 1.37 4.80; H -1.14 -0.37 4.40; H 0.28 0.71 4.38; C -1.02 0.93 2.70; O -0.43 0.05 1.92; C -1.76 2.00 2.27; H -2.20 2.67 3.01; C -2.03 2.27 0.88; C -2.94 3.41 0.52; H -3.81 3.45 1.19; H -2.35 4.34 0.66; H -3.25 3.33 -0.52; O -1.55 1.58 -0.05; C 2.81 1.07 1.89; H 3.52 1.42 2.65; H 3.34 0.66 1.02; H 2.23 0.23 2.32; C 1.86 2.16 1.46; O 1.08 1.90 0.41; C 1.82 3.34 2.16; H 2.54 3.44 2.98; C 0.88 4.45 2.00; C 1.02 5.56 3.02; H 0.87 5.17 4.04; H 0.29 6.36 2.82; H 2.04 5.98 2.99; O -0.01 4.52 1.15; O -1.11 -0.99 -0.76; O 1.42 -0.89 0.00; N 0.58 3.58 -1.54; H 0.24 3.94 -0.66; H 0.23 4.02 -2.37; Si 1.50 2.17 -1.66; H 0.40 0.87 -1.51; N 1.54 1.63 -3.30; H 2.25 1.96 -3.94; H 0.74 1.26 -3.77; N 3.16 2.15 -1.31; H 3.76 1.49 -1.77; H 3.57 2.55 -0.48"}], "lowest_complexes_found": [{"what": "the products' complex", "enthalpy_over_the_free_reactants_at_298_K_kJ_mol": {"ωB97M-V": -47.7, "PW6B95-D3(BJ)": -39.4, "PBE0-D3(BJ)": -38.8, "r²SCAN-D4": -25.0, "range": "22.7 kJ/mol, 60% of their mean size", "signs": "agree"}, "entropy_at_298_K_J_mol_K": -207.9, "parting": ["Mo–O 3.90 Å, order 0.00", "Si–H 4.26 Å, order 0.00"], "forming": ["Mo–H 1.70 Å, order 0.94", "Si–O 1.73 Å, order 0.86; summed over that group's 2 donor atoms, 1.39"], "other_bonds_between_the_two": ["Mo–N 2.41 Å, order 0.37"], "charge_on_the_first_reactants_atoms_e": 0.01}, {"what": "the reactants' complex", "enthalpy_over_the_free_reactants_at_298_K_kJ_mol": {"ωB97M-V": -31.1, "PW6B95-D3(BJ)": -30.4, "PBE0-D3(BJ)": -32.5, "r²SCAN-D4": -30.4, "range": "2.1 kJ/mol, 7% of their mean size", "signs": "agree"}, "entropy_at_298_K_J_mol_K": -164.1, "parting": ["Mo–O 2.00 Å, order 0.65; summed over that group's 2 donor atoms, 1.02", "Si–H 1.50 Å, order 0.95"], "forming": ["Mo–H 6.15 Å, order 0.00", "Si–O 3.94 Å, order 0.00"], "charge_on_the_first_reactants_atoms_e": 0.07}]}], "rates": {"°C": [100, 200, 300, 400], "log10_rate_constant_cm3_per_molecule_and_s": {"ωB97M-V": [-30.9, -27.7, -25.6, -24.1], "PW6B95-D3(BJ)": [-30.8, -27.6, -25.6, -24.1], "PBE0-D3(BJ)": [-31.0, -27.8, -25.7, -24.2], "r²SCAN-D4": [-32.2, -28.8, -26.5, -24.9], "range": [1.4, 1.2, 0.9, 0.8]}, "ωB97M-V_log10_chance_per_collision": [-21.3, -18.2, -16.2, -14.7], "ωB97M-V_limited_at_300_°C_by": "a saddle", "ωB97M-V_tunnelling_factor_at_the_highest_saddle": [1.0, 1.0, 1.0, 1.0]}, "doubts": ["Some of these results are doubtful; see the notes after them."], "notes_on_the_results": {"doubts": ["On the potential the singlet saddle's descent towards the reactants stops in a strained form, about 70 kJ/mol over them. The way between the two wasn't sought, so the barrier may be higher."]}, "run_times": ["search over shapes, conformers and spins, with the learned potential OrbMol-v2 (31 atoms): 189 s on 16 vCPUs (AMD EPYC).", "ωB97X-D3(BJ) relaxations and vibrations, and single points in four functionals, in PySCF (31 atoms): 3,719 s on 32 vCPUs (AMD EPYC).", "search over shapes, conformers and spins, with the learned potential OrbMol-v2, 3 runs (11 to 24 atoms): 30 to 221 s each on 4 vCPUs (AMD EPYC).", "ωB97X-D3(BJ) relaxations and vibrations, and single points in four functionals, in PySCF, 2 runs (11 to 18 atoms): 147 to 1,320 s each on 8 vCPUs (AMD EPYC, Intel Xeon).", "ωB97X-D3(BJ) relaxations and vibrations, and single points in four functionals, in PySCF (24 atoms): 2,717 s on 16 vCPUs (AMD EPYC).", "search for a reaction's path, with the learned potential OrbMol-v2, 2 runs (42 atoms): 2,961 to 6,371 s each on 16 vCPUs (AMD EPYC, Intel Xeon).", "ωB97X-D3(BJ) saddle search and vibrations, and single points in four functionals, in PySCF (42 atoms): 15,353 s on 32 vCPUs (AMD EPYC).", "ωB97X-V saddle search and vibrations, and single points in four functionals, in PySCF (42 atoms): 26,368 s on 32 vCPUs (AMD EPYC).", "ωB97X-D3(BJ) relaxation of a complex, its vibrations, and single points in four functionals, in PySCF, 2 runs (42 atoms): 18,242 to 25,252 s each on 32 vCPUs (AMD EPYC, Intel Xeon)."]}